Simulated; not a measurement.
{"property": "segregation of a dopant, solute or vacancy to a planar fault", "host": "Mo", "host_structure": "bcc", "fault": "coherent twin boundary on (1 1 2)", "guest": "W on a site of Mo", "series": ["Guests on sites of Mo at the coherent twin boundary on (1 1 2) in bcc Mo"], "definition": "A segregation energy is that of the cell with the guest at a site, less that with it at the reference, 9.0 Å from the fault's middle. A negative one means that the fault binds the guest. The crystal is mirrored across the boundary.", "method": "r²SCAN, with plane waves and PAW, in a fixed periodic cell of 168 sites, in which the faults lie 18 Å apart and the guest 8.9 Å from its images. The learned potential PET-MAD, which knows no charge, relaxed 15 starts, with the guest or its neighbours pushed off each site. r²SCAN relaxed every atom, from each ideal site, keeping each start's symmetry, with each grain's centre held sideways, and also the joint centre of the two twin planes. The plane waves faded out smoothly about a cutoff of 450 eV, with Gaussian smearing of 0.2 eV, and energies are taken to zero width. It was relaxed on 4×4×1 k-points, and its energy is on 7×7×2. The DFT code's search for lower electronic states ran on each final structure, on the coarser mesh, and included magnetic ones. PBEsol and RPBE repeated the main sites as single points on r²SCAN's structures, at 330 and 330 eV. The structures were scaled by 0.993 for PBEsol and 1.008 for RPBE, which brings the pure host to that functional's own volume. There is no spin–orbit coupling, and no vibration or temperature. Neighbours are listed out to 3.33 Å, or to 1.22 times the nearest one's distance if that is more.", "known_errors": "These segregation energies haven't been checked against measurements. Wider or longer cells, or denser k-meshes, moved the energies of ten substitutional solutes in nonmagnetic elemental metals by 0.005 eV (5%) on average, and at most by 0.02. Larger cells weren't tried in compounds. A search with three times the starts and no symmetry changed one of 13 cases drawn at random, none of them an interstitial, by over 0.01 eV. That was Ni in TiN, by 0.06, which can leave its site in several directions. A metal's expansion is an estimate, corrected by the finer mesh's stress and a guessed stiffness, and can differ by 0.05 Å from its relaxed structure's.", "segregation_energy_on_the_site_nearest_the_fault's_middle_eV": {"r2SCAN": 0.009, "PBEsol": 0.007, "RPBE": 0.008}, "agreement": "Every method is within 0.01 of zero.", "sites": [{"height_ang": 0.0, "segregation_energy_eV": {"r2SCAN": 0.009, "PBEsol": 0.007, "RPBE": 0.008}, "r2SCAN": {"without_the_guest": {"neighbours_ang": "2 Mo at 2.729, 2 Mo at 2.762, 4 Mo at 2.767, 4 Mo at 3.171, 2 Mo at 3.186", "bader_charge_e": 0.0}, "neighbours_ang": "2 Mo at 2.731, 2 Mo at 2.764, 4 Mo at 2.769, 4 Mo at 3.169, 2 Mo at 3.183", "move_off_the_site_ang": 0.0, "bader_charge_e": -0.16, "segregation_on_the_coarser_mesh_eV": 0.01}}, {"height_ang": -1.36, "segregation_energy_eV": {"r2SCAN": 0.058, "PBEsol": 0.05, "RPBE": 0.05}, "r2SCAN": {"without_the_guest": {"neighbours_ang": "1 Mo at 2.698, 3 Mo at 2.711, 2 Mo at 2.729, 2 Mo at 2.767, 1 Mo at 3.130, 2 Mo at 3.143, 2 Mo at 3.171", "bader_charge_e": -0.02}, "neighbours_ang": "1 Mo at 2.701, 2 Mo at 2.712, 1 Mo at 2.719, 2 Mo at 2.729, 2 Mo at 2.767, 1 Mo at 3.127, 2 Mo at 3.143, 2 Mo at 3.168", "move_off_the_site_ang": 0.0, "bader_charge_e": -0.18, "segregation_on_the_coarser_mesh_eV": 0.06}}, {"height_ang": -2.61, "segregation_energy_eV": {"r2SCAN": 0.016}, "r2SCAN": {"without_the_guest": {"neighbours_ang": "2 Mo at 2.711, 1 Mo at 2.719, 2 Mo at 2.729, 2 Mo at 2.734, 1 Mo at 2.762, 4 Mo at 3.143, 1 Mo at 3.150, 1 Mo at 3.186", "bader_charge_e": 0.01}, "neighbours_ang": "2 Mo at 2.714, 1 Mo at 2.722, 2 Mo at 2.731, 2 Mo at 2.737, 1 Mo at 2.764, 4 Mo at 3.141, 1 Mo at 3.152, 1 Mo at 3.180", "move_off_the_site_ang": 0.0, "bader_charge_e": -0.17, "segregation_on_the_coarser_mesh_eV": 0.017}}, {"height_ang": -7.75, "segregation_energy_eV": {"r2SCAN": 0.0}, "r2SCAN": {"without_the_guest": {"neighbours_ang": "7 Mo at 2.728, 1 Mo at 2.735, 6 Mo at 3.150", "bader_charge_e": 0.0}, "neighbours_ang": "7 Mo at 2.730, 1 Mo at 2.737, 6 Mo at 3.149", "move_off_the_site_ang": 0.0, "bader_charge_e": -0.18, "segregation_on_the_coarser_mesh_eV": 0.0}}, {"height_ang": -9.04, "role": "the reference", "stands_at_eV": 0.0, "r2SCAN": {"without_the_guest": {"neighbours_ang": "8 Mo at 2.728, 6 Mo at 3.150", "bader_charge_e": 0.0}, "neighbours_ang": "8 Mo at 2.730, 6 Mo at 3.148", "move_off_the_site_ang": 0.0, "bader_charge_e": -0.18}}], "relaxation_volume_at_the_reference_from_the_cell's_pressure_r2SCAN_ang3": 0.3, "clean_fault_r2SCAN": {"energy_mJ_per_m2": 637, "expansion_along_the_normal_ang": 0.07, "volume_for_each_site_ang3": 15.7}, "perfect_crystal_r2SCAN": {"space_group": "Im-3m (229)", "unstrained_cell_to_which_the_indices_refer": {"a_ang": 3.151, "b_ang": 3.151, "c_ang": 3.151, "alpha": 90.0, "beta": 90.0, "gamma": 90.0}, "bulk_modulus_at_fixed_shape_and_sites_GPa": 272}, "structures_r2SCAN": {"about": "The atoms are those nearest the guest, in Å from it, with z along the fault's normal.", "cell_ang": [[0.0, -8.912, 0.0], [8.186, 4.456, 0.0], [0.0, 0.0, 36.151]], "at_a_height_of_0.0_ang": ["W 0.000 0.000 0.000", "Mo 2.731 0.000 0.000", "Mo -2.731 0.000 0.000", "Mo -0.904 0.000 -2.612", "Mo -0.904 0.000 2.612", "Mo 0.926 -2.228 -1.358", "Mo 0.926 -2.228 1.358", "Mo 0.926 2.228 -1.358", "Mo 0.926 2.228 1.358", "Mo -1.802 2.226 -1.356", "Mo -1.802 2.226 1.356", "Mo -1.802 -2.226 -1.356", "Mo -1.802 -2.226 1.356", "Mo 1.823 0.000 -2.610", "Mo 1.823 0.000 2.610", "Mo 0.002 4.456 0.000", "Mo -3.634 0.000 -2.612", "Mo -3.634 0.000 2.612", "Mo 3.655 -2.228 -1.356", "Mo 3.655 -2.228 1.356", "Mo 3.655 2.228 -1.356", "Mo 3.655 2.228 1.356", "Mo 0.021 -2.229 -3.899", "Mo 0.021 -2.229 3.899", "Mo 0.021 2.229 -3.899", "Mo 0.021 2.229 3.899"], "at_the_reference": ["W 0.000 0.000 0.000", "Mo -0.909 0.000 -2.573", "Mo 0.909 0.000 2.573", "Mo -0.911 2.229 1.286", "Mo 0.911 2.229 -1.286", "Mo -0.911 -2.229 1.286", "Mo 0.911 -2.229 -1.286", "Mo 2.731 0.000 0.000", "Mo -2.731 0.000 0.000", "Mo -1.818 2.227 -1.284", "Mo 1.818 2.227 1.284", "Mo -1.818 -2.227 -1.284", "Mo 1.818 -2.227 1.284", "Mo -1.820 0.000 2.570", "Mo 1.820 0.000 -2.570", "Mo 3.638 0.000 2.573", "Mo 0.000 -4.456 0.000", "Mo -3.638 0.000 -2.573", "Mo -3.640 -2.229 1.285", "Mo 3.640 2.229 -1.285", "Mo -3.640 2.229 1.285", "Mo 3.640 -2.229 -1.285", "Mo 0.005 2.229 3.863", "Mo -0.005 2.229 -3.863", "Mo 0.005 -2.229 3.863", "Mo -0.005 -2.229 -3.863"]}, "run_times": ["r²SCAN relaxation of the perfect crystal, in the DFT code (1 atoms): 13 s on 8 vCPUs (AMD EPYC).", "a search of a boundary's structures on the learned potential PET-MAD (28 atoms): 36 s on 16 vCPUs (Intel Xeon).", "r²SCAN relaxation of a fault, with single points of it and of the perfect crystal, in the DFT code, in which at least one calculation stopped for want of memory (28 atoms): 1,728 s on 16 vCPUs (AMD EPYC).", "a search of a guest's sites and forms on the learned potential PET-MAD (168 atoms): 68 s on 16 vCPUs (AMD EPYC).", "r²SCAN runs of the wide cell without a guest, in the DFT code, 2 runs (168 atoms): 205 to 1,948 s each on 16 vCPUs (AMD EPYC).", "r²SCAN relaxation and single point of a guest at one site, in the DFT code, 5 runs (168 atoms): 1,531 to 2,133 s each on 32 vCPUs (AMD EPYC, Intel Xeon).", "PBEsol search for the perfect crystal's volume, in the DFT code (1 atoms): 5 s on 8 vCPUs (AMD EPYC).", "PBEsol single points on r²SCAN's structures, in the DFT code, 3 runs (168 atoms): 1,213 to 1,592 s each on 16 vCPUs (AMD EPYC).", "RPBE search for the perfect crystal's volume, in the DFT code (1 atoms): 6 s on 8 vCPUs (AMD EPYC).", "RPBE single points on r²SCAN's structures, in the DFT code, 3 runs (168 atoms): 1,355 to 2,029 s each on 16 vCPUs (AMD EPYC)."]}